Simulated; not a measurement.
{"reaction": "Ru(tmm)(CO)2 + Si(OH)(NH2)3 → RuH(OSi(NH2)3)(tmm)(CO)2", "site": "Si(OH)(NH2)3 stands for a silanol on nitride. The surface is silicon nitride.", "fragment": "Ru(tmm)(CO)2 is a fragment of the precursor Ru(tmm)(CO)3, and the cost of making it is left out.", "what": "Oxidative addition. It breaks H–O, and makes Ru–H and Ru–O.", "abbreviations": {"tmm": "trimethylenemethane, C4H6"}, "about": "In area-selective deposition, unwanted growth often starts at a few sites or flaws of the surface that should stay bare. This is one first reaction at such a site, of a precursor, a fragment of one, an inhibitor, a co-reactant or a by-product. The second reactant is a small molecule that stands for one site of a surface, and its other groups only cap the bonds that would go on into the solid. It's free in the gas, so it lacks the solid's stiffness, crowding and neighbouring sites, and a cap that bends round and binds can set a value or a trend. Each molecule is taken as a monomer, though some dimerise, as many of Al's do. The entropies and rates are those of two free molecules, so they don't give a chance of sticking to a surface. The reaction was listed by rule, so the same pair may react faster in another way, and its molecules may never have been made. A complex may be held by a cap, and needn't be the lowest. Formulas show which atoms were joined at the start, and no multiple bonds.", "method": {"program": "PySCF 2.15.1, in Gaussian basis sets with density fitting. Elements beyond Kr have scalar-relativistic core potentials, and lighter ones no relativity.", "search": "The learned potential OrbMol-v2 searched each molecule's shapes, conformers and spins. It sought the path from random guesses with the bonds half made, and by drawing the free molecules together, and followed each saddle down on both sides. Isomers of one complex are taken to interconvert freely.", "structures": "The lowest few forms of each molecule and the lowest path's saddles were relaxed in ωB97X-D3(BJ), in def2-TZVP with def2-SVP on C and H. So were that path's intermediates, and the reactants' complex and the deepest one where the potential binds them by over 34 kJ/mol, in one whole spin. That functional also gave the harmonic vibrations (by finite differences), the dipoles, the Mayer bond orders and the Hirshfeld charges, whose free atoms are spherical, spin-restricted Hartree–Fock ones.", "energies": "Single points on those structures in def2-TZVPD, with no counterpoise correction. ωB97M-V is the main method, and each molecule has the spin that is lowest in it. Open shells are unrestricted, and so is a singlet saddle, pair's complex or molecule with a partly filled d shell, where ωB97X-D3(BJ) finds that lower. Those states were tested for stability only in that functional, from which the others start. The d⁰ molecules of Cr, Ru and Os were tested too, unless a doubt says otherwise, but are taken as open shells only where all four functionals prefer that by 8 kJ/mol or more, since exact exchange favours it. Other singlet molecules are restricted and untested. r²SCAN has no exact exchange, and usually puts barriers too low. Spin–orbit coupling is left out, but for the levels of free O, OH and halogen atoms, which are from separate first-order PBE0 runs in our DFT code.", "thermal_terms": "Ideal gases at 1 bar, of rigid rotors with unscaled harmonic vibrations, each in one conformer. The entropy of modes under about 100 cm⁻¹ is damped by Grimme's formula. All the methods share these terms.", "rates": "Transition-state theory from the free reactants over each saddle, with Eckart's tunnelling. That is in series with their meeting, as hard spheres 5 Å across, and with the products' parting, by detailed balance with such a meeting (or for a single product, with its falling apart at kT/h). They're forward rates, in the limit of high pressure, with any complex in a steady state. An error of 10 kJ/mol changes one eightfold at 300 °C. The shared entropies' error can be tenfold too, and isn't in the spread."}, "known_errors": ["Against measurements on small molecules, ωB97M-V missed three of our five marks. Its reaction enthalpies are off by 7 kJ/mol on average (8%) in 27 cases with no transition metal, which passed, and by 20 (24%) in 14 with one, which missed. Its 16 rates of abstraction are off threefold on average, which passed. Its 12 other rates are off twentyfold, and their changes between like cases by 106%, which missed. The worst are its only two of transition metals: Ti(NMe2)4 with NH3 is ten million times too slow, for no known reason, and Fe(CO)4 with H2, which changes spin, 20,000 times too fast. Its 20 activation energies are off by 7 kJ/mol (42%), which missed. In that order CCSD(T), which lacks that Ti case, is off by 6%, 16%, elevenfold, eightfold and 21%. Four more cases have no calculated rate. Nearly all the rates are of silanes and germanes, and none is of Mo, W, Ru, Rh or Ir, nor of an exchange between centres, a silylation, an addition to an oxo or a transfer of O.", "In 47 random cases with a rate, most of them small, a separate search from other random starts gave one over ten times higher in 1 (2%), by 300,000 times, and over ten times lower in 2.", "DFT refines only the potential's lowest saddle for a stage, unless that fails. ", "No site's model was checked against a measurement on a surface. So a small difference between two sites may be chance."], "molecules": {"Ru(tmm)(CO)2": {"spin": "singlet", "charges_e": ["Ru +0.34"], "dipole_D": 1.52, "symmetry_number": 1}, "Si(OH)(NH2)3": {"spin": "singlet", "reacting_bonds": ["H–O 0.96 Å, order 0.94"], "dipole_D": 1.44, "symmetry_number": 1}, "RuH(OSi(NH2)3)(tmm)(CO)2": {"search": "This form is from a further search, which tried other starts in this spin. It's 45 kJ/mol under the first search's in ωB97M-V, from which the path was sought.", "spin": "singlet", "other_spins_over_it_kJ_mol": {"triplet": {"ωB97M-V": 44.6, "PW6B95-D3(BJ)": 41.7, "PBE0-D3(BJ)": 36.4, "r²SCAN-D4": 22.4}}, "reacting_bonds": ["Ru–H 1.67 Å, order 0.53", "Ru–O 2.04 Å, order 0.59"], "charges_e": ["Ru +0.44"], "dipole_D": 1.82, "symmetry_number": 1}}, "the_parted_bond_in_the_product": "H–O 2.41 Å, order 0.03", "reaction_enthalpy_at_298_K_kJ_mol": {"ωB97M-V": 65.9, "PW6B95-D3(BJ)": 68.3, "PBE0-D3(BJ)": 60.3, "r²SCAN-D4": 39.2, "range": "29.1 kJ/mol, 50% of their mean size", "signs": "agree"}, "of_which_zero_point_kJ_mol": -2.6, "reaction_entropy_at_298_K_J_mol_K": -191.7, "ωB97M-V_reaction_free_energy_at_1_bar_kJ_mol": {"100 °C": 138.3, "200 °C": 158.5, "300 °C": 178.7, "400 °C": 198.9}, "paths": [{"whole_spin": "singlet", "tries": 300, "path": "The lowest found. A lower one may exist.", "stages": [{"saddle_between": "the reactants' complex and the product, by descents on the potential, whose saddle is like this one", "imaginary_mode_cm-1": "889i", "enthalpy_over_the_free_reactants_at_298_K_kJ_mol": {"ωB97M-V": 85.9, "PW6B95-D3(BJ)": 91.6, "PBE0-D3(BJ)": 83.1, "r²SCAN-D4": 63.2, "range": "28.4 kJ/mol, 35% of their mean size", "signs": "agree"}, "of_which_zero_point_kJ_mol": -8.1, "entropy_at_298_K_J_mol_K": -189.8, "parting": ["H–O 1.63 Å, order 0.16"], "forming": ["Ru–H 1.59 Å, order 0.59", "Ru–O 2.12 Å, order 0.49"], "other_bonds_between_the_two": ["C–H 1.85 Å, order 0.18"], "charge_on_the_first_reactants_atoms_e": 0.26, "structure_Å": "Ru 0.00 0.00 0.00; C 0.39 1.17 1.79; H 0.95 0.66 2.57; H 0.69 2.21 1.61; C -1.01 0.83 1.59; C -1.23 -0.57 1.73; H -0.71 -1.12 2.53; H -2.16 -1.01 1.37; C -1.58 1.45 0.44; H -2.55 1.10 0.07; H -1.34 2.50 0.23; C 1.31 -1.42 0.18; O 2.11 -2.21 0.38; C 1.19 1.13 -0.94; O 1.92 1.84 -1.45; N 0.42 -2.60 -2.58; H 0.78 -3.49 -2.88; H 0.58 -1.90 -3.30; Si -1.08 -2.57 -1.71; N -0.83 -3.78 -0.52; H -1.60 -4.15 0.01; H 0.06 -3.96 -0.09; N -2.55 -3.02 -2.48; H -2.65 -3.91 -2.94; H -3.11 -2.30 -2.92; O -1.35 -1.03 -1.26; H -0.25 0.14 -1.56"}], "lowest_complexes_found": [{"what": "the reactants' complex", "enthalpy_over_the_free_reactants_at_298_K_kJ_mol": {"ωB97M-V": -129.3, "PW6B95-D3(BJ)": -121.8, "PBE0-D3(BJ)": -130.4, "r²SCAN-D4": -131.3, "range": "9.5 kJ/mol, 7% of their mean size", "signs": "agree"}, "entropy_at_298_K_J_mol_K": -197.5, "parting": ["H–O 0.97 Å, order 0.89"], "forming": ["Ru–H 2.83 Å, order 0.02", "Ru–O 3.47 Å, order 0.00"], "other_bonds_between_the_two": ["Ru–N 2.23 Å, order 0.38"], "charge_on_the_first_reactants_atoms_e": -0.14}]}], "rates": {"°C": [100, 200, 300, 400], "log10_rate_constant_cm3_per_molecule_and_s": {"ωB97M-V": [-28.2, -25.7, -24.0, -22.8], "PW6B95-D3(BJ)": [-29.0, -26.3, -24.5, -23.2], "PBE0-D3(BJ)": [-27.8, -25.4, -23.7, -22.5], "r²SCAN-D4": [-25.1, -23.2, -21.9, -21.0], "range": [3.9, 3.1, 2.6, 2.2]}, "ωB97M-V_log10_chance_per_collision": [-18.7, -16.2, -14.5, -13.3], "ωB97M-V_limited_at_300_°C_by": "a saddle", "ωB97M-V_tunnelling_factor_at_the_highest_saddle": [1.7, 1.4, 1.2, 1.2]}, "doubts": ["Some of these results are doubtful; see the notes after them."], "notes_on_the_results": {"doubts": ["The pair has a bound form at -129 kJ/mol in ωB97M-V, far under both the free reactants and the products. Unless only a cap holds that, the molecule may stay on the site instead, or react in another way.", "In the product the new H bridges the metal and a ligand's carbon (C–H 1.46 Å, order 0.39), so it's no plain hydride.", "In ωB97X-D3(BJ) RuH(OSi(NH2)3)(tmm)(CO)2 has a singlet form at least 152 kJ/mol lower, in which a new C–H bond has formed and a ligand has left the Ru, so it may not last."]}, "run_times": ["search over shapes, conformers and spins, with the learned potential OrbMol-v2, 2 runs (12 to 15 atoms): 25 to 71 s each on 4 vCPUs (AMD EPYC, Intel Xeon).", "ωB97X-D3(BJ) relaxations and vibrations, and single points in four functionals, in PySCF, 2 runs (12 to 15 atoms): 212 to 1,134 s each on 8 vCPUs (AMD EPYC).", "search over shapes, conformers and spins, with the learned potential OrbMol-v2 (27 atoms): 255 s on 16 vCPUs (AMD EPYC).", "ωB97X-D3(BJ) relaxations and vibrations, and single points in four functionals, in PySCF, 2 runs (27 atoms): 5,721 to 10,566 s each on 16 vCPUs (AMD EPYC, Intel Xeon).", "search for a reaction's path, with the learned potential OrbMol-v2, 6 runs (27 atoms): 948 to 1,564 s each on 16 vCPUs (AMD EPYC, Intel Xeon).", "ωB97X-D3(BJ) saddle search and vibrations, and single points in four functionals, in PySCF, 2 runs (27 atoms): 4,484 to 7,571 s each on 16 vCPUs (AMD EPYC).", "ωB97X-D3(BJ) relaxation of a complex, its vibrations, and single points in four functionals, in PySCF (27 atoms): 6,026 s on 16 vCPUs (AMD EPYC)."]}